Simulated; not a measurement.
{"series": "Thermal ALD on Ni(111) with H2O2", "what_changes": "the metal's precursor", "about": "These values are gathered from the members' own records, and the series may have further members that aren't given here. A pair of members is compared in the methods that have both. The methods disagree on it if two put it in opposite orders, each by more than any stated margin, and it's otherwise too close to tell if one is within that margin. Signs are counted likewise. A percentage is null where the mean size is within the margin. Agreement between methods doesn't show that they're right.", "quantities": [{"quantity": "the lowest temperature at which the film grows, limited or not, in K", "methods_and_checks": ["Our own mean-field simulations of thermal ALD on one face of the film, every 25 °C from 50 to 650 °C, with rate constants from plane-wave DFT: rev-vdW-DF2's structures and vibrations, and each functional's single points. Doses are 10 Pa of the precursor for 2 s and 100 Pa of each co-reactant for 10 s. optB88-vdW is close kin to rev-vdW-DF2, and RPBE has no dispersion, which can give a molecule a false barrier to landing. The model has only the film's own surface and buries free carbon only where a quantity says so, so it can miss the decomposition that ends a real window. It assumes that by-products never return, so that an uphill cycle can run, that a dose of Si or B limits itself, and that just one layer of a compound film can react in a cycle, and mixes freely. It also assumes that H and a co-reactant's own species don't crowd the precursor's, though in DFT's layers they do. Many windows rest on that, so a note gives rev-vdW-DF2's value with shared crowding where it differs. Each cycle has its own list of steps, whose choice can change a carbon-bearing precursor's growth hundreds of times, and decide whether there is any. A full layer can jam, since a step's products need their whole size in it, which can give a false lack of growth. Growth can be very sensitive to those sizes: making one residue 7% smaller cut one cycle's a hundredfold, and giving fragments that differ only in H their own sizes, in place of one, moved some onsets by over 200 K, in several functionals alike. Growth counts as the film's where it's near its composition, the precursor doesn't go on depositing with its residues, and no one foreign solid stays favoured, with over one atom a nm² of its foreign elements on the face, through all the doses (in unlimited growth, the precursor's) of the last cycle, or of most of the last ones where they swing. One usually is after some dose, so a real film may be impure. Growth doesn't count as self-limited where a longer dose of the precursor, or of a co-reactant with Al or Zn, was found to raise the deposit steeply, to several layers. All four functionals put every checked deposition from a halide, a carbonyl or RuO4 too far uphill, by about half of its enthalpy's mean size, so a lack of growth, or etching, may be false even where they agree. This model missed our pass mark against published processes (70% of each outcome right, and temperatures within 50 K, better than guessing their median and 75% in order). So did an earlier version, whose cases guided its changes. It ran at its own doses, on flat faces, and is fitted to no case, but wasn't built blind to any. Growth counted, self-limited or not, at any temperature that the paper tried, unless one foreign solid stayed favoured. The figures are rev-vdW-DF2's. Its new cases are too few for a pass. Of 6 processes that grew the metal, it grew it in 3, but all of those are just old cases with one more dose. In 6 that grew an oxide or a nitride, it grew no metal, but nothing else either. For 7 precursors, its temperatures of decomposition were a mean 219 K from the published ones (42% of the absolute temperature; +162 K with its sign), or 120 K (23%; +40 K) if their carbon can become graphite, against 85 K for guessing their median. Many of the published ones are only upper bounds, and one is disputed. On the old cases, which are no test of the changes, it grew the metal in 19 of the 24 that did (RPBE in 4, and rev-vdW-DF2 in 2 if every adsorbate crowds every other), and wrongly in 3 of the 11 that didn't. It was off by 78 K (16%; +58 K) in 18 lowest reported temperatures of growth, against 47 K for guessing, and by 267 K (50%; +255 K) in 8 of decomposition, or 126 K (24%; +37 K) with graphite, against 86 K. Temperatures outside 50 to 650 °C count as those ends, and without graphite 9 of the 15 precursors didn't decompose below 650 °C. Most of the processes that grew the metal burn the ligands of Ru, Rh or Ir, and none confirms the model's growth from a chloride, or of a silicide or an aluminide. The model also missed our pass mark on published processes for Co, Cu, Ni, Pt, W and four nitrides, with no silicide or aluminide among them. They were listed beforehand, but the model was then changed after runs on closely related cycles, and a few weren't calculated. In rev-vdW-DF2 it grew the metal in 13 of 15 that did (7 if every adsorbate crowds every other, and 4 in RPBE), though two of those were only a Cu precursor's own decomposition. The count stayed at 13 until more of nitrogen's steps were added, which made it 14, but that came after these results had been seen, so the gain is no test. It grew the metal in just 2 of 12 more that had been set aside as poorer tests. It grew a conducting nitride in 2 of 10 that did, and only from 450 °C. Of 28 that gave an oxide, another nitride or nothing, it wrongly grew the conductor in 11 (4 with that crowding), and nothing in 14. With O₂ or O₃ as the only co-reactant, all 12 processes of Co, Cu, Ni and W really gave oxides, but it gave the metal in 7. It was off by a mean 122 K (23% of the absolute temperature; +89 K with its sign) in 11 lowest reported temperatures of growth, most of all on the nitrides, against 79 K for guessing their median. In 11 temperatures of decomposition, many only bounds and none on Cu or Ni, it was off by 264 K (51%; +264 K), or 135 K (26%; +84 K) with graphite, against 66 K. Those figures count as 650 °C the 2 that didn't grow below that, and the 7 that didn't decompose (1 with graphite)."], "members": [{"member": "Ni(CH2CHCH2)2", "note": "The cycles already deposit from 423 K in rev-vdW-DF2 (solid C), 398 K in r²SCAN+rVV10 (solid C) and 398 K in optB88-vdW (solid C), and only the favouring of that solid keeps this from counting. How much of it would form wasn't calculated. At 250 °C rev-vdW-DF2 favours solid C after Ni(CH2CHCH2)2, by 1.19 eV an atom. The model keeps such atoms on top, for another dose to remove, so a real film may be less pure, or that solid. With no Hubbard U, rev-vdW-DF2 forms NiO from its elements with a static energy of -1.50 eV, 40% less in size than r²SCAN+rVV10's -2.51, so it may miss an oxide. The precursor's carbon has no sink in the model's main runs, so any that stays shuts the face, and limits the growth by assumption. A lack of deposition by the precursor alone, or a window's upper end, is therefore no sign that it's stable. In the other limit, if its carbon can also become graphite with no barrier, which may be too easy, the precursor alone first goes on depositing at 150 °C in rev-vdW-DF2. Only bare C atoms and chains become graphite, so any other fragments can jam the face, and delay that by over 100 K.", "rev-vdW-DF2": 498.0, "r²SCAN+rVV10": 548.0, "optB88-vdW": 473.0, "RPBE": 873.0}, {"member": "Ni(CH2CHCH2)Cp", "note": "None up to 923 K in RPBE. With shared crowding, 798 K. The cycles already deposit from 523 K in r²SCAN+rVV10 (solid C), and only the favouring of that solid keeps this from counting. How much of it would form wasn't calculated. At 325 °C rev-vdW-DF2 favours solid C after Ni(CH2CHCH2)Cp, by 0.93 eV an atom; and NiO after H2O2, by 0.12 eV an atom. The model keeps such atoms on top, for another dose to remove, so a real film may be less pure, or that solid. With no Hubbard U, rev-vdW-DF2 forms NiO from its elements with a static energy of -1.50 eV, 40% less in size than r²SCAN+rVV10's -2.51, so it may miss an oxide. The precursor's carbon has no sink in the model's main runs, so any that stays shuts the face, and limits the growth by assumption. A lack of deposition by the precursor alone, or a window's upper end, is therefore no sign that it's stable. In the other limit, if its carbon can also become graphite with no barrier, which may be too easy, the precursor alone first goes on depositing at 300 °C in rev-vdW-DF2. Only bare C atoms and chains become graphite, so any other fragments can jam the face, and delay that by over 100 K.", "rev-vdW-DF2": 523.0, "r²SCAN+rVV10": 548.0, "optB88-vdW": 548.0}, {"member": "Ni(CO)4", "note": "Perhaps lower in optB88-vdW and RPBE. The cycles already deposit from 323 K in r²SCAN+rVV10 (solid NiO), and only the favouring of that solid keeps this from counting. How much of it would form wasn't calculated. With no Hubbard U, rev-vdW-DF2 forms NiO from its elements with a static energy of -1.50 eV, 40% less in size than r²SCAN+rVV10's -2.51, so it may miss an oxide. The precursor's carbon has no sink in the model's main runs, so any that stays shuts the face, and limits the growth by assumption. A lack of deposition by the precursor alone, or a window's upper end, is therefore no sign that it's stable. In the other limit, if its carbon can also become graphite with no barrier, which may be too easy, the precursor alone first goes on depositing at 75 °C in rev-vdW-DF2. Only bare C atoms and chains become graphite, so any other fragments can jam the face, and delay that by over 100 K.", "rev-vdW-DF2": 348.0, "r²SCAN+rVV10": 373.0, "optB88-vdW": 323.0, "RPBE": 323.0}, {"member": "Ni(EtCp)2", "note": "None up to 923 K in RPBE. With shared crowding, none. The cycles already deposit from 473 K in rev-vdW-DF2 (solid C), 473 K in r²SCAN+rVV10 (solid C) and 448 K in optB88-vdW (solid C), and only the favouring of that solid keeps this from counting. How much of it would form wasn't calculated. At 325 °C rev-vdW-DF2 favours solid C after Ni(EtCp)2, by 0.88 eV an atom; and NiO after H2O2, by 0.12 eV an atom. The model keeps such atoms on top, for another dose to remove, so a real film may be less pure, or that solid. With no Hubbard U, rev-vdW-DF2 forms NiO from its elements with a static energy of -1.50 eV, 40% less in size than r²SCAN+rVV10's -2.51, so it may miss an oxide. The precursor's carbon has no sink in the model's main runs, so any that stays shuts the face, and limits the growth by assumption. A lack of deposition by the precursor alone, or a window's upper end, is therefore no sign that it's stable. In the other limit, if its carbon can also become graphite with no barrier, which may be too easy, the precursor alone first goes on depositing at 350 °C in rev-vdW-DF2. Only bare C atoms and chains become graphite, so any other fragments can jam the face, and delay that by over 100 K.", "rev-vdW-DF2": 498.0, "r²SCAN+rVV10": 548.0, "optB88-vdW": 498.0}, {"member": "Ni(Me-amd)2", "note": "None up to 923 K in RPBE. With shared crowding, none. The cycles already deposit from 423 K in rev-vdW-DF2 (solid C), 498 K in r²SCAN+rVV10 (solid C) and 423 K in optB88-vdW (solid C), and only the favouring of that solid keeps this from counting. How much of it would form wasn't calculated. At 350 °C rev-vdW-DF2 favours solid C after Ni(Me-amd)2, by 0.98 eV an atom; and NiO after H2O2, by 0.11 eV an atom. The model keeps such atoms on top, for another dose to remove, so a real film may be less pure, or that solid. With no Hubbard U, rev-vdW-DF2 forms NiO from its elements with a static energy of -1.50 eV, 40% less in size than r²SCAN+rVV10's -2.51, so it may miss an oxide. The precursor's carbon has no sink in the model's main runs, so any that stays shuts the face, and limits the growth by assumption. A lack of deposition by the precursor alone, or a window's upper end, is therefore no sign that it's stable. In the other limit, if its carbon can also become graphite with no barrier, which may be too easy, the precursor alone first goes on depositing at 300 °C in rev-vdW-DF2. Only bare C atoms and chains become graphite, so any other fragments can jam the face, and delay that by over 100 K.", "rev-vdW-DF2": 573.0, "r²SCAN+rVV10": 573.0, "optB88-vdW": 548.0}, {"member": "Ni(acac)2", "note": "None up to 923 K in RPBE. With shared crowding, none. The cycles already deposit from 448 K in rev-vdW-DF2 (solid C), 473 K in r²SCAN+rVV10 (solid C) and 423 K in optB88-vdW (solid C), and only the favouring of that solid keeps this from counting. How much of it would form wasn't calculated. At 300 °C rev-vdW-DF2 favours solid C after Ni(acac)2, by 0.96 eV an atom; and NiO after H2O2, by 0.03 eV an atom. The model keeps such atoms on top, for another dose to remove, so a real film may be less pure, or that solid. With no Hubbard U, rev-vdW-DF2 forms NiO from its elements with a static energy of -1.50 eV, 40% less in size than r²SCAN+rVV10's -2.51, so it may miss an oxide. The precursor's carbon has no sink in the model's main runs, so any that stays shuts the face, and limits the growth by assumption. A lack of deposition by the precursor alone, or a window's upper end, is therefore no sign that it's stable. In the other limit, if its carbon can also become graphite with no barrier, which may be too easy, the precursor alone first goes on depositing at 225 °C in rev-vdW-DF2. Only bare C atoms and chains become graphite, so any other fragments can jam the face, and delay that by over 100 K.", "rev-vdW-DF2": 473.0, "r²SCAN+rVV10": 548.0, "optB88-vdW": 473.0}, {"member": "Ni(dmap)2", "note": "None up to 923 K in optB88-vdW and RPBE. With shared crowding, none. The cycles already deposit from 473 K in r²SCAN+rVV10 (solid C) and 573 K in optB88-vdW (solid C), and only the favouring of that solid keeps this from counting. How much of it would form wasn't calculated. At 250 °C rev-vdW-DF2 favours solid C after Ni(dmap)2, by 0.86 eV an atom. The model keeps such atoms on top, for another dose to remove, so a real film may be less pure, or that solid. With no Hubbard U, rev-vdW-DF2 forms NiO from its elements with a static energy of -1.50 eV, 40% less in size than r²SCAN+rVV10's -2.51, so it may miss an oxide. The precursor's carbon has no sink in the model's main runs, so any that stays shuts the face, and limits the growth by assumption. A lack of deposition by the precursor alone, or a window's upper end, is therefore no sign that it's stable. In the other limit, if its carbon can also become graphite with no barrier, which may be too easy, the precursor alone first goes on depositing at 150 °C in rev-vdW-DF2. Only bare C atoms and chains become graphite, so any other fragments can jam the face, and delay that by over 100 K.", "rev-vdW-DF2": 523.0, "r²SCAN+rVV10": 548.0}, {"member": "Ni(iPr-dad)2", "note": "None up to 923 K in RPBE. With shared crowding, none. The cycles already deposit from 498 K in rev-vdW-DF2 (solid C), 498 K in r²SCAN+rVV10 (solid C) and 498 K in optB88-vdW (solid C), and only the favouring of that solid keeps this from counting. How much of it would form wasn't calculated. At 375 °C rev-vdW-DF2 favours solid C after Ni(iPr-dad)2, by 0.89 eV an atom; and NiO after H2O2, by 0.09 eV an atom. The model keeps such atoms on top, for another dose to remove, so a real film may be less pure, or that solid. With no Hubbard U, rev-vdW-DF2 forms NiO from its elements with a static energy of -1.50 eV, 40% less in size than r²SCAN+rVV10's -2.51, so it may miss an oxide. The precursor's carbon has no sink in the model's main runs, so any that stays shuts the face, and limits the growth by assumption. A lack of deposition by the precursor alone, or a window's upper end, is therefore no sign that it's stable. In the other limit, if its carbon can also become graphite with no barrier, which may be too easy, the precursor alone first goes on depositing at 200 °C in rev-vdW-DF2. Only bare C atoms and chains become graphite, so any other fragments can jam the face, and delay that by over 100 K. At 225 °C in rev-vdW-DF2; 225 °C in optB88-vdW the cycles don't settle, but swing, and their mean is given. Such swings need the model's uniform layer, and may not be real.", "rev-vdW-DF2": 598.0, "r²SCAN+rVV10": 573.0, "optB88-vdW": 548.0}, {"member": "Ni(tmeda)Cl2", "note": "None up to 923 K in rev-vdW-DF2, r²SCAN+rVV10 and RPBE. With shared crowding, 848 K. The cycles already deposit from 748 K in RPBE (solid C), and only the favouring of that solid keeps this from counting. How much of it would form wasn't calculated. With no Hubbard U, rev-vdW-DF2 forms NiO from its elements with a static energy of -1.50 eV, 40% less in size than r²SCAN+rVV10's -2.51, so it may miss an oxide. The precursor's carbon has no sink in the model's main runs, so any that stays shuts the face, and limits the growth by assumption. A lack of deposition by the precursor alone, or a window's upper end, is therefore no sign that it's stable. In the other limit, if its carbon can also become graphite with no barrier, which may be too easy, the precursor alone first goes on depositing at 500 °C in rev-vdW-DF2. Only bare C atoms and chains become graphite, so any other fragments can jam the face, and delay that by over 100 K. Each functional takes free Ni(tmeda)Cl2 at its own lowest spin, with 0 unpaired electrons in rev-vdW-DF2, but 2 in r²SCAN+rVV10 and 2 in RPBE. On the face they all began from rev-vdW-DF2's spin, so one that favours another may bind it too weakly, by up to several tenths of an eV.", "optB88-vdW": 873.0}, {"member": "NiCp(NO)", "note": "With shared crowding, 648 K. The cycles already deposit from 523 K in r²SCAN+rVV10 (solid C) and 523 K in RPBE (solid C), and only the favouring of that solid keeps this from counting. How much of it would form wasn't calculated. At 325 °C rev-vdW-DF2 favours solid C after NiCp(NO), by 1.05 eV an atom; and NiO after H2O2, by 0.10 eV an atom. The model keeps such atoms on top, for another dose to remove, so a real film may be less pure, or that solid. With no Hubbard U, rev-vdW-DF2 forms NiO from its elements with a static energy of -1.50 eV, 40% less in size than r²SCAN+rVV10's -2.51, so it may miss an oxide. The precursor's carbon has no sink in the model's main runs, so any that stays shuts the face, and limits the growth by assumption. A lack of deposition by the precursor alone, or a window's upper end, is therefore no sign that it's stable. In the other limit, if its carbon can also become graphite with no barrier, which may be too easy, the precursor alone first goes on depositing at 300 °C in rev-vdW-DF2. Only bare C atoms and chains become graphite, so any other fragments can jam the face, and delay that by over 100 K.", "rev-vdW-DF2": 523.0, "r²SCAN+rVV10": 648.0, "optB88-vdW": 548.0, "RPBE": 573.0}, {"member": "NiCp2", "note": "None up to 923 K in RPBE. With shared crowding, 673 K. The cycles already deposit from 523 K in rev-vdW-DF2 (solid C) and 523 K in r²SCAN+rVV10 (solid C), and only the favouring of that solid keeps this from counting. How much of it would form wasn't calculated. At 350 °C rev-vdW-DF2 favours solid C after NiCp2, by 1.00 eV an atom; and NiO after H2O2, by 0.11 eV an atom. The model keeps such atoms on top, for another dose to remove, so a real film may be less pure, or that solid. With no Hubbard U, rev-vdW-DF2 forms NiO from its elements with a static energy of -1.50 eV, 40% less in size than r²SCAN+rVV10's -2.51, so it may miss an oxide. The precursor's carbon has no sink in the model's main runs, so any that stays shuts the face, and limits the growth by assumption. A lack of deposition by the precursor alone, or a window's upper end, is therefore no sign that it's stable. In the other limit, if its carbon can also become graphite with no barrier, which may be too easy, the precursor alone first goes on depositing at 275 °C in rev-vdW-DF2. Only bare C atoms and chains become graphite, so any other fragments can jam the face, and delay that by over 100 K.", "rev-vdW-DF2": 548.0, "r²SCAN+rVV10": 548.0, "optB88-vdW": 548.0}], "agreement": {"margin": 25.0, "all methods but RPBE": {"on_each_member's_sign": {"agree": 10, "disagree": 0}, "on_each_pair's_order": {"agree": 10, "disagree": 2, "too_close_to_tell": 33}}, "all methods": {"on_each_member's_sign": {"agree": 10, "disagree": 0}, "on_each_pair's_order": {"agree": 10, "disagree": 3, "too_close_to_tell": 32}}, "r²SCAN+rVV10 against rev-vdW-DF2": {"on_each_member's_sign": {"agree": 10, "disagree": 0}, "on_each_pair's_order": {"agree": 10, "disagree": 2, "too_close_to_tell": 33}, "mean_difference": 35.0, "mean_absolute_difference_as_percent_of_the_mean_size": 7.8, "mean_absolute_difference_in_changes_between_members_as_percent_of_their_mean_size": 67.2}, "optB88-vdW against rev-vdW-DF2": {"on_each_member's_sign": {"agree": 9, "disagree": 0}, "on_each_pair's_order": {"agree": 19, "disagree": 0, "too_close_to_tell": 17}, "mean_difference": -8.33, "mean_absolute_difference_as_percent_of_the_mean_size": 3.8, "mean_absolute_difference_in_changes_between_members_as_percent_of_their_mean_size": 36.8}, "RPBE against rev-vdW-DF2": {"on_each_member's_sign": {"agree": 3, "disagree": 0}, "on_each_pair's_order": {"agree": 2, "disagree": 0, "too_close_to_tell": 1}, "mean_difference": 133.0, "mean_absolute_difference_as_percent_of_the_mean_size": 32.9, "mean_absolute_difference_in_changes_between_members_as_percent_of_their_mean_size": 228.6}}}, {"quantity": "the lowest temperature at which the precursor by itself goes on depositing its metal, or a carbide, nitride, oxide or phosphide of it, in K", "methods_and_checks": ["Our own mean-field simulations of thermal ALD on one face of the film, every 25 °C from 50 to 650 °C, with rate constants from plane-wave DFT: rev-vdW-DF2's structures and vibrations, and each functional's single points. Doses are 10 Pa of the precursor for 2 s and 100 Pa of each co-reactant for 10 s. optB88-vdW is close kin to rev-vdW-DF2, and RPBE has no dispersion, which can give a molecule a false barrier to landing. The model has only the film's own surface and buries free carbon only where a quantity says so, so it can miss the decomposition that ends a real window. It assumes that by-products never return, so that an uphill cycle can run, that a dose of Si or B limits itself, and that just one layer of a compound film can react in a cycle, and mixes freely. It also assumes that H and a co-reactant's own species don't crowd the precursor's, though in DFT's layers they do. Many windows rest on that, so a note gives rev-vdW-DF2's value with shared crowding where it differs. Each cycle has its own list of steps, whose choice can change a carbon-bearing precursor's growth hundreds of times, and decide whether there is any. A full layer can jam, since a step's products need their whole size in it, which can give a false lack of growth. Growth can be very sensitive to those sizes: making one residue 7% smaller cut one cycle's a hundredfold, and giving fragments that differ only in H their own sizes, in place of one, moved some onsets by over 200 K, in several functionals alike. Growth counts as the film's where it's near its composition, the precursor doesn't go on depositing with its residues, and no one foreign solid stays favoured, with over one atom a nm² of its foreign elements on the face, through all the doses (in unlimited growth, the precursor's) of the last cycle, or of most of the last ones where they swing. One usually is after some dose, so a real film may be impure. Growth doesn't count as self-limited where a longer dose of the precursor, or of a co-reactant with Al or Zn, was found to raise the deposit steeply, to several layers. All four functionals put every checked deposition from a halide, a carbonyl or RuO4 too far uphill, by about half of its enthalpy's mean size, so a lack of growth, or etching, may be false even where they agree. This model missed our pass mark against published processes (70% of each outcome right, and temperatures within 50 K, better than guessing their median and 75% in order). So did an earlier version, whose cases guided its changes. It ran at its own doses, on flat faces, and is fitted to no case, but wasn't built blind to any. Growth counted, self-limited or not, at any temperature that the paper tried, unless one foreign solid stayed favoured. The figures are rev-vdW-DF2's. Its new cases are too few for a pass. Of 6 processes that grew the metal, it grew it in 3, but all of those are just old cases with one more dose. In 6 that grew an oxide or a nitride, it grew no metal, but nothing else either. For 7 precursors, its temperatures of decomposition were a mean 219 K from the published ones (42% of the absolute temperature; +162 K with its sign), or 120 K (23%; +40 K) if their carbon can become graphite, against 85 K for guessing their median. Many of the published ones are only upper bounds, and one is disputed. On the old cases, which are no test of the changes, it grew the metal in 19 of the 24 that did (RPBE in 4, and rev-vdW-DF2 in 2 if every adsorbate crowds every other), and wrongly in 3 of the 11 that didn't. It was off by 78 K (16%; +58 K) in 18 lowest reported temperatures of growth, against 47 K for guessing, and by 267 K (50%; +255 K) in 8 of decomposition, or 126 K (24%; +37 K) with graphite, against 86 K. Temperatures outside 50 to 650 °C count as those ends, and without graphite 9 of the 15 precursors didn't decompose below 650 °C. Most of the processes that grew the metal burn the ligands of Ru, Rh or Ir, and none confirms the model's growth from a chloride, or of a silicide or an aluminide. The model also missed our pass mark on published processes for Co, Cu, Ni, Pt, W and four nitrides, with no silicide or aluminide among them. They were listed beforehand, but the model was then changed after runs on closely related cycles, and a few weren't calculated. In rev-vdW-DF2 it grew the metal in 13 of 15 that did (7 if every adsorbate crowds every other, and 4 in RPBE), though two of those were only a Cu precursor's own decomposition. The count stayed at 13 until more of nitrogen's steps were added, which made it 14, but that came after these results had been seen, so the gain is no test. It grew the metal in just 2 of 12 more that had been set aside as poorer tests. It grew a conducting nitride in 2 of 10 that did, and only from 450 °C. Of 28 that gave an oxide, another nitride or nothing, it wrongly grew the conductor in 11 (4 with that crowding), and nothing in 14. With O₂ or O₃ as the only co-reactant, all 12 processes of Co, Cu, Ni and W really gave oxides, but it gave the metal in 7. It was off by a mean 122 K (23% of the absolute temperature; +89 K with its sign) in 11 lowest reported temperatures of growth, most of all on the nitrides, against 79 K for guessing their median. In 11 temperatures of decomposition, many only bounds and none on Cu or Ni, it was off by 264 K (51%; +264 K), or 135 K (26%; +84 K) with graphite, against 66 K. Those figures count as 650 °C the 2 that didn't grow below that, and the 7 that didn't decompose (1 with graphite)."], "members": [{"member": "Ni(CH2CHCH2)2", "note": "No temperature can be given in RPBE. With shared crowding, 473 K. The precursor's carbon has no sink in the model's main runs, so any that stays shuts the face, and limits the growth by assumption. A lack of deposition by the precursor alone, or a window's upper end, is therefore no sign that it's stable. In the other limit, if its carbon can also become graphite with no barrier, which may be too easy, the precursor alone first goes on depositing at 150 °C in rev-vdW-DF2. Only bare C atoms and chains become graphite, so any other fragments can jam the face, and delay that by over 100 K.", "rev-vdW-DF2": 498.0, "r²SCAN+rVV10": 573.0, "optB88-vdW": 473.0}, {"member": "Ni(CH2CHCH2)Cp", "note": "No temperature can be given in RPBE. With shared crowding, 798 K. The precursor's carbon has no sink in the model's main runs, so any that stays shuts the face, and limits the growth by assumption. A lack of deposition by the precursor alone, or a window's upper end, is therefore no sign that it's stable. In the other limit, if its carbon can also become graphite with no barrier, which may be too easy, the precursor alone first goes on depositing at 300 °C in rev-vdW-DF2. Only bare C atoms and chains become graphite, so any other fragments can jam the face, and delay that by over 100 K.", "rev-vdW-DF2": 823.0, "r²SCAN+rVV10": 873.0, "optB88-vdW": 798.0}, {"member": "Ni(CO)4", "note": "Perhaps lower in RPBE. With no Hubbard U, rev-vdW-DF2 forms NiO from its elements with a static energy of -1.50 eV, 40% less in size than r²SCAN+rVV10's -2.51, so it may miss an oxide. The precursor's carbon has no sink in the model's main runs, so any that stays shuts the face, and limits the growth by assumption. A lack of deposition by the precursor alone, or a window's upper end, is therefore no sign that it's stable. In the other limit, if its carbon can also become graphite with no barrier, which may be too easy, the precursor alone first goes on depositing at 75 °C in rev-vdW-DF2. Only bare C atoms and chains become graphite, so any other fragments can jam the face, and delay that by over 100 K.", "rev-vdW-DF2": 348.0, "r²SCAN+rVV10": 348.0, "optB88-vdW": 348.0, "RPBE": 323.0}, {"member": "Ni(EtCp)2", "note": "No temperature can be given in rev-vdW-DF2, r²SCAN+rVV10, optB88-vdW and RPBE. The precursor's carbon has no sink in the model's main runs, so any that stays shuts the face, and limits the growth by assumption. A lack of deposition by the precursor alone, or a window's upper end, is therefore no sign that it's stable. In the other limit, if its carbon can also become graphite with no barrier, which may be too easy, the precursor alone first goes on depositing at 350 °C in rev-vdW-DF2. Only bare C atoms and chains become graphite, so any other fragments can jam the face, and delay that by over 100 K."}, {"member": "Ni(Me-amd)2", "note": "No temperature can be given in rev-vdW-DF2, r²SCAN+rVV10, optB88-vdW and RPBE. The precursor's carbon has no sink in the model's main runs, so any that stays shuts the face, and limits the growth by assumption. A lack of deposition by the precursor alone, or a window's upper end, is therefore no sign that it's stable. In the other limit, if its carbon can also become graphite with no barrier, which may be too easy, the precursor alone first goes on depositing at 300 °C in rev-vdW-DF2. Only bare C atoms and chains become graphite, so any other fragments can jam the face, and delay that by over 100 K."}, {"member": "Ni(acac)2", "note": "No temperature can be given in rev-vdW-DF2, r²SCAN+rVV10, optB88-vdW and RPBE. With no Hubbard U, rev-vdW-DF2 forms NiO from its elements with a static energy of -1.50 eV, 40% less in size than r²SCAN+rVV10's -2.51, so it may miss an oxide. The precursor's carbon has no sink in the model's main runs, so any that stays shuts the face, and limits the growth by assumption. A lack of deposition by the precursor alone, or a window's upper end, is therefore no sign that it's stable. In the other limit, if its carbon can also become graphite with no barrier, which may be too easy, the precursor alone first goes on depositing at 225 °C in rev-vdW-DF2. Only bare C atoms and chains become graphite, so any other fragments can jam the face, and delay that by over 100 K."}, {"member": "Ni(dmap)2", "note": "No temperature can be given in r²SCAN+rVV10 and RPBE. With shared crowding, 473 K. With no Hubbard U, rev-vdW-DF2 forms NiO from its elements with a static energy of -1.50 eV, 40% less in size than r²SCAN+rVV10's -2.51, so it may miss an oxide. The precursor's carbon has no sink in the model's main runs, so any that stays shuts the face, and limits the growth by assumption. A lack of deposition by the precursor alone, or a window's upper end, is therefore no sign that it's stable. In the other limit, if its carbon can also become graphite with no barrier, which may be too easy, the precursor alone first goes on depositing at 150 °C in rev-vdW-DF2. Only bare C atoms and chains become graphite, so any other fragments can jam the face, and delay that by over 100 K.", "rev-vdW-DF2": 448.0, "optB88-vdW": 448.0}, {"member": "Ni(iPr-dad)2", "note": "No temperature can be given in rev-vdW-DF2, r²SCAN+rVV10, optB88-vdW and RPBE. The precursor's carbon has no sink in the model's main runs, so any that stays shuts the face, and limits the growth by assumption. A lack of deposition by the precursor alone, or a window's upper end, is therefore no sign that it's stable. In the other limit, if its carbon can also become graphite with no barrier, which may be too easy, the precursor alone first goes on depositing at 200 °C in rev-vdW-DF2. Only bare C atoms and chains become graphite, so any other fragments can jam the face, and delay that by over 100 K."}, {"member": "Ni(tmeda)Cl2", "note": "No temperature can be given in r²SCAN+rVV10. With shared crowding, 798 K. The precursor's carbon has no sink in the model's main runs, so any that stays shuts the face, and limits the growth by assumption. A lack of deposition by the precursor alone, or a window's upper end, is therefore no sign that it's stable. In the other limit, if its carbon can also become graphite with no barrier, which may be too easy, the precursor alone first goes on depositing at 500 °C in rev-vdW-DF2. Only bare C atoms and chains become graphite, so any other fragments can jam the face, and delay that by over 100 K. Each functional takes free Ni(tmeda)Cl2 at its own lowest spin, with 0 unpaired electrons in rev-vdW-DF2, but 2 in r²SCAN+rVV10 and 2 in RPBE. On the face they all began from rev-vdW-DF2's spin, so one that favours another may bind it too weakly, by up to several tenths of an eV.", "rev-vdW-DF2": 773.0, "optB88-vdW": 823.0, "RPBE": 623.0}, {"member": "NiCp(NO)", "note": "With shared crowding, 823 K. With no Hubbard U, rev-vdW-DF2 forms NiO from its elements with a static energy of -1.50 eV, 40% less in size than r²SCAN+rVV10's -2.51, so it may miss an oxide. The precursor's carbon has no sink in the model's main runs, so any that stays shuts the face, and limits the growth by assumption. A lack of deposition by the precursor alone, or a window's upper end, is therefore no sign that it's stable. In the other limit, if its carbon can also become graphite with no barrier, which may be too easy, the precursor alone first goes on depositing at 300 °C in rev-vdW-DF2. Only bare C atoms and chains become graphite, so any other fragments can jam the face, and delay that by over 100 K.", "rev-vdW-DF2": 798.0, "r²SCAN+rVV10": 773.0, "optB88-vdW": 798.0, "RPBE": 673.0}, {"member": "NiCp2", "note": "No temperature can be given in rev-vdW-DF2, r²SCAN+rVV10, optB88-vdW and RPBE. The precursor's carbon has no sink in the model's main runs, so any that stays shuts the face, and limits the growth by assumption. A lack of deposition by the precursor alone, or a window's upper end, is therefore no sign that it's stable. In the other limit, if its carbon can also become graphite with no barrier, which may be too easy, the precursor alone first goes on depositing at 275 °C in rev-vdW-DF2. Only bare C atoms and chains become graphite, so any other fragments can jam the face, and delay that by over 100 K."}], "agreement": {"margin": 25.0, "all methods but RPBE": {"on_each_member's_sign": {"agree": 6, "disagree": 0}, "on_each_pair's_order": {"agree": 11, "disagree": 0, "too_close_to_tell": 4}}, "all methods": {"on_each_member's_sign": {"agree": 6, "disagree": 0}, "on_each_pair's_order": {"agree": 11, "disagree": 0, "too_close_to_tell": 4}}, "optB88-vdW against rev-vdW-DF2": {"on_each_member's_sign": {"agree": 6, "disagree": 0}, "on_each_pair's_order": {"agree": 11, "disagree": 0, "too_close_to_tell": 4}, "mean_difference": 0.0, "mean_absolute_difference_as_percent_of_the_mean_size": 2.7, "mean_absolute_difference_in_changes_between_members_as_percent_of_their_mean_size": 12.2}, "r²SCAN+rVV10 against rev-vdW-DF2": {"on_each_member's_sign": {"agree": 4, "disagree": 0}, "on_each_pair's_order": {"agree": 5, "disagree": 0, "too_close_to_tell": 1}, "mean_difference": 25.0, "mean_absolute_difference_as_percent_of_the_mean_size": 6.1, "mean_absolute_difference_in_changes_between_members_as_percent_of_their_mean_size": 20.3}, "RPBE against rev-vdW-DF2": {"on_each_member's_sign": {"agree": 3, "disagree": 0}, "on_each_pair's_order": {"agree": 2, "disagree": 0, "too_close_to_tell": 1}, "mean_difference": -100.0, "mean_absolute_difference_as_percent_of_the_mean_size": 15.6, "mean_absolute_difference_in_changes_between_members_as_percent_of_their_mean_size": 27.8}}}, {"quantity": "the lowest temperature at which one dose of the precursor by itself leaves a C atom a nm² in broken ligands, in K", "methods_and_checks": ["Our own mean-field simulations of thermal ALD on one face of the film, every 25 °C from 50 to 650 °C, with rate constants from plane-wave DFT: rev-vdW-DF2's structures and vibrations, and each functional's single points. Doses are 10 Pa of the precursor for 2 s and 100 Pa of each co-reactant for 10 s. optB88-vdW is close kin to rev-vdW-DF2, and RPBE has no dispersion, which can give a molecule a false barrier to landing. The model has only the film's own surface and buries free carbon only where a quantity says so, so it can miss the decomposition that ends a real window. It assumes that by-products never return, so that an uphill cycle can run, that a dose of Si or B limits itself, and that just one layer of a compound film can react in a cycle, and mixes freely. It also assumes that H and a co-reactant's own species don't crowd the precursor's, though in DFT's layers they do. Many windows rest on that, so a note gives rev-vdW-DF2's value with shared crowding where it differs. Each cycle has its own list of steps, whose choice can change a carbon-bearing precursor's growth hundreds of times, and decide whether there is any. A full layer can jam, since a step's products need their whole size in it, which can give a false lack of growth. Growth can be very sensitive to those sizes: making one residue 7% smaller cut one cycle's a hundredfold, and giving fragments that differ only in H their own sizes, in place of one, moved some onsets by over 200 K, in several functionals alike. Growth counts as the film's where it's near its composition, the precursor doesn't go on depositing with its residues, and no one foreign solid stays favoured, with over one atom a nm² of its foreign elements on the face, through all the doses (in unlimited growth, the precursor's) of the last cycle, or of most of the last ones where they swing. One usually is after some dose, so a real film may be impure. Growth doesn't count as self-limited where a longer dose of the precursor, or of a co-reactant with Al or Zn, was found to raise the deposit steeply, to several layers. All four functionals put every checked deposition from a halide, a carbonyl or RuO4 too far uphill, by about half of its enthalpy's mean size, so a lack of growth, or etching, may be false even where they agree. This model missed our pass mark against published processes (70% of each outcome right, and temperatures within 50 K, better than guessing their median and 75% in order). So did an earlier version, whose cases guided its changes. It ran at its own doses, on flat faces, and is fitted to no case, but wasn't built blind to any. Growth counted, self-limited or not, at any temperature that the paper tried, unless one foreign solid stayed favoured. The figures are rev-vdW-DF2's. Its new cases are too few for a pass. Of 6 processes that grew the metal, it grew it in 3, but all of those are just old cases with one more dose. In 6 that grew an oxide or a nitride, it grew no metal, but nothing else either. For 7 precursors, its temperatures of decomposition were a mean 219 K from the published ones (42% of the absolute temperature; +162 K with its sign), or 120 K (23%; +40 K) if their carbon can become graphite, against 85 K for guessing their median. Many of the published ones are only upper bounds, and one is disputed. On the old cases, which are no test of the changes, it grew the metal in 19 of the 24 that did (RPBE in 4, and rev-vdW-DF2 in 2 if every adsorbate crowds every other), and wrongly in 3 of the 11 that didn't. It was off by 78 K (16%; +58 K) in 18 lowest reported temperatures of growth, against 47 K for guessing, and by 267 K (50%; +255 K) in 8 of decomposition, or 126 K (24%; +37 K) with graphite, against 86 K. Temperatures outside 50 to 650 °C count as those ends, and without graphite 9 of the 15 precursors didn't decompose below 650 °C. Most of the processes that grew the metal burn the ligands of Ru, Rh or Ir, and none confirms the model's growth from a chloride, or of a silicide or an aluminide. The model also missed our pass mark on published processes for Co, Cu, Ni, Pt, W and four nitrides, with no silicide or aluminide among them. They were listed beforehand, but the model was then changed after runs on closely related cycles, and a few weren't calculated. In rev-vdW-DF2 it grew the metal in 13 of 15 that did (7 if every adsorbate crowds every other, and 4 in RPBE), though two of those were only a Cu precursor's own decomposition. The count stayed at 13 until more of nitrogen's steps were added, which made it 14, but that came after these results had been seen, so the gain is no test. It grew the metal in just 2 of 12 more that had been set aside as poorer tests. It grew a conducting nitride in 2 of 10 that did, and only from 450 °C. Of 28 that gave an oxide, another nitride or nothing, it wrongly grew the conductor in 11 (4 with that crowding), and nothing in 14. With O₂ or O₃ as the only co-reactant, all 12 processes of Co, Cu, Ni and W really gave oxides, but it gave the metal in 7. It was off by a mean 122 K (23% of the absolute temperature; +89 K with its sign) in 11 lowest reported temperatures of growth, most of all on the nitrides, against 79 K for guessing their median. In 11 temperatures of decomposition, many only bounds and none on Cu or Ni, it was off by 264 K (51%; +264 K), or 135 K (26%; +84 K) with graphite, against 66 K. Those figures count as 650 °C the 2 that didn't grow below that, and the 7 that didn't decompose (1 with graphite)."], "members": [{"member": "Ni(CH2CHCH2)2", "note": "Perhaps lower in rev-vdW-DF2, r²SCAN+rVV10 and optB88-vdW. The precursor's carbon has no sink in the model's main runs, so any that stays shuts the face, and limits the growth by assumption. A lack of deposition by the precursor alone, or a window's upper end, is therefore no sign that it's stable. In the other limit, if its carbon can also become graphite with no barrier, which may be too easy, the precursor alone first goes on depositing at 150 °C in rev-vdW-DF2. Only bare C atoms and chains become graphite, so any other fragments can jam the face, and delay that by over 100 K.", "rev-vdW-DF2": 323.0, "r²SCAN+rVV10": 323.0, "optB88-vdW": 323.0, "RPBE": 923.0}, {"member": "Ni(CH2CHCH2)Cp", "note": "None up to 923 K in RPBE. Perhaps lower in rev-vdW-DF2, r²SCAN+rVV10 and optB88-vdW. The precursor's carbon has no sink in the model's main runs, so any that stays shuts the face, and limits the growth by assumption. A lack of deposition by the precursor alone, or a window's upper end, is therefore no sign that it's stable. In the other limit, if its carbon can also become graphite with no barrier, which may be too easy, the precursor alone first goes on depositing at 300 °C in rev-vdW-DF2. Only bare C atoms and chains become graphite, so any other fragments can jam the face, and delay that by over 100 K.", "rev-vdW-DF2": 323.0, "r²SCAN+rVV10": 323.0, "optB88-vdW": 323.0}, {"member": "Ni(CO)4", "note": "None up to 923 K in rev-vdW-DF2, r²SCAN+rVV10, optB88-vdW and RPBE. With no Hubbard U, rev-vdW-DF2 forms NiO from its elements with a static energy of -1.50 eV, 40% less in size than r²SCAN+rVV10's -2.51, so it may miss an oxide. The precursor's carbon has no sink in the model's main runs, so any that stays shuts the face, and limits the growth by assumption. A lack of deposition by the precursor alone, or a window's upper end, is therefore no sign that it's stable. In the other limit, if its carbon can also become graphite with no barrier, which may be too easy, the precursor alone first goes on depositing at 75 °C in rev-vdW-DF2. Only bare C atoms and chains become graphite, so any other fragments can jam the face, and delay that by over 100 K."}, {"member": "Ni(EtCp)2", "note": "None up to 923 K in RPBE. Perhaps lower in rev-vdW-DF2, r²SCAN+rVV10 and optB88-vdW. The precursor's carbon has no sink in the model's main runs, so any that stays shuts the face, and limits the growth by assumption. A lack of deposition by the precursor alone, or a window's upper end, is therefore no sign that it's stable. In the other limit, if its carbon can also become graphite with no barrier, which may be too easy, the precursor alone first goes on depositing at 350 °C in rev-vdW-DF2. Only bare C atoms and chains become graphite, so any other fragments can jam the face, and delay that by over 100 K.", "rev-vdW-DF2": 323.0, "r²SCAN+rVV10": 323.0, "optB88-vdW": 323.0}, {"member": "Ni(Me-amd)2", "note": "None up to 923 K in RPBE. Perhaps lower in rev-vdW-DF2, r²SCAN+rVV10 and optB88-vdW. The precursor's carbon has no sink in the model's main runs, so any that stays shuts the face, and limits the growth by assumption. A lack of deposition by the precursor alone, or a window's upper end, is therefore no sign that it's stable. In the other limit, if its carbon can also become graphite with no barrier, which may be too easy, the precursor alone first goes on depositing at 300 °C in rev-vdW-DF2. Only bare C atoms and chains become graphite, so any other fragments can jam the face, and delay that by over 100 K.", "rev-vdW-DF2": 323.0, "r²SCAN+rVV10": 323.0, "optB88-vdW": 323.0}, {"member": "Ni(acac)2", "note": "None up to 923 K in RPBE. Perhaps lower in rev-vdW-DF2, r²SCAN+rVV10 and optB88-vdW. With no Hubbard U, rev-vdW-DF2 forms NiO from its elements with a static energy of -1.50 eV, 40% less in size than r²SCAN+rVV10's -2.51, so it may miss an oxide. The precursor's carbon has no sink in the model's main runs, so any that stays shuts the face, and limits the growth by assumption. A lack of deposition by the precursor alone, or a window's upper end, is therefore no sign that it's stable. In the other limit, if its carbon can also become graphite with no barrier, which may be too easy, the precursor alone first goes on depositing at 225 °C in rev-vdW-DF2. Only bare C atoms and chains become graphite, so any other fragments can jam the face, and delay that by over 100 K.", "rev-vdW-DF2": 323.0, "r²SCAN+rVV10": 323.0, "optB88-vdW": 323.0}, {"member": "Ni(dmap)2", "note": "None up to 923 K in RPBE. Perhaps lower in rev-vdW-DF2, r²SCAN+rVV10 and optB88-vdW. With no Hubbard U, rev-vdW-DF2 forms NiO from its elements with a static energy of -1.50 eV, 40% less in size than r²SCAN+rVV10's -2.51, so it may miss an oxide. The precursor's carbon has no sink in the model's main runs, so any that stays shuts the face, and limits the growth by assumption. A lack of deposition by the precursor alone, or a window's upper end, is therefore no sign that it's stable. In the other limit, if its carbon can also become graphite with no barrier, which may be too easy, the precursor alone first goes on depositing at 150 °C in rev-vdW-DF2. Only bare C atoms and chains become graphite, so any other fragments can jam the face, and delay that by over 100 K.", "rev-vdW-DF2": 323.0, "r²SCAN+rVV10": 323.0, "optB88-vdW": 323.0}, {"member": "Ni(iPr-dad)2", "note": "None up to 923 K in RPBE. Perhaps lower in rev-vdW-DF2, r²SCAN+rVV10 and optB88-vdW. The precursor's carbon has no sink in the model's main runs, so any that stays shuts the face, and limits the growth by assumption. A lack of deposition by the precursor alone, or a window's upper end, is therefore no sign that it's stable. In the other limit, if its carbon can also become graphite with no barrier, which may be too easy, the precursor alone first goes on depositing at 200 °C in rev-vdW-DF2. Only bare C atoms and chains become graphite, so any other fragments can jam the face, and delay that by over 100 K.", "rev-vdW-DF2": 323.0, "r²SCAN+rVV10": 323.0, "optB88-vdW": 323.0}, {"member": "Ni(tmeda)Cl2", "note": "With shared crowding, 723 K. The precursor's carbon has no sink in the model's main runs, so any that stays shuts the face, and limits the growth by assumption. A lack of deposition by the precursor alone, or a window's upper end, is therefore no sign that it's stable. In the other limit, if its carbon can also become graphite with no barrier, which may be too easy, the precursor alone first goes on depositing at 500 °C in rev-vdW-DF2. Only bare C atoms and chains become graphite, so any other fragments can jam the face, and delay that by over 100 K. Each functional takes free Ni(tmeda)Cl2 at its own lowest spin, with 0 unpaired electrons in rev-vdW-DF2, but 2 in r²SCAN+rVV10 and 2 in RPBE. On the face they all began from rev-vdW-DF2's spin, so one that favours another may bind it too weakly, by up to several tenths of an eV.", "rev-vdW-DF2": 698.0, "r²SCAN+rVV10": 773.0, "optB88-vdW": 748.0, "RPBE": 423.0}, {"member": "NiCp(NO)", "note": "Perhaps lower in rev-vdW-DF2, r²SCAN+rVV10 and optB88-vdW. With no Hubbard U, rev-vdW-DF2 forms NiO from its elements with a static energy of -1.50 eV, 40% less in size than r²SCAN+rVV10's -2.51, so it may miss an oxide. The precursor's carbon has no sink in the model's main runs, so any that stays shuts the face, and limits the growth by assumption. A lack of deposition by the precursor alone, or a window's upper end, is therefore no sign that it's stable. In the other limit, if its carbon can also become graphite with no barrier, which may be too easy, the precursor alone first goes on depositing at 300 °C in rev-vdW-DF2. Only bare C atoms and chains become graphite, so any other fragments can jam the face, and delay that by over 100 K.", "rev-vdW-DF2": 323.0, "r²SCAN+rVV10": 323.0, "optB88-vdW": 323.0, "RPBE": 448.0}, {"member": "NiCp2", "note": "None up to 923 K in RPBE. Perhaps lower in rev-vdW-DF2, r²SCAN+rVV10 and optB88-vdW. With shared crowding, 348 K. The precursor's carbon has no sink in the model's main runs, so any that stays shuts the face, and limits the growth by assumption. A lack of deposition by the precursor alone, or a window's upper end, is therefore no sign that it's stable. In the other limit, if its carbon can also become graphite with no barrier, which may be too easy, the precursor alone first goes on depositing at 275 °C in rev-vdW-DF2. Only bare C atoms and chains become graphite, so any other fragments can jam the face, and delay that by over 100 K.", "rev-vdW-DF2": 323.0, "r²SCAN+rVV10": 323.0, "optB88-vdW": 323.0}], "agreement": {"margin": 25.0, "all methods but RPBE": {"on_each_member's_sign": {"agree": 10, "disagree": 0}, "on_each_pair's_order": {"agree": 9, "disagree": 0, "too_close_to_tell": 36}}, "all methods": {"on_each_member's_sign": {"agree": 10, "disagree": 0}, "on_each_pair's_order": {"agree": 7, "disagree": 1, "too_close_to_tell": 37}}, "r²SCAN+rVV10 against rev-vdW-DF2": {"on_each_member's_sign": {"agree": 10, "disagree": 0}, "on_each_pair's_order": {"agree": 9, "disagree": 0, "too_close_to_tell": 36}, "mean_difference": 7.5, "mean_absolute_difference_as_percent_of_the_mean_size": 2.1, "mean_absolute_difference_in_changes_between_members_as_percent_of_their_mean_size": 20.0}, "optB88-vdW against rev-vdW-DF2": {"on_each_member's_sign": {"agree": 10, "disagree": 0}, "on_each_pair's_order": {"agree": 9, "disagree": 0, "too_close_to_tell": 36}, "mean_difference": 5.0, "mean_absolute_difference_as_percent_of_the_mean_size": 1.4, "mean_absolute_difference_in_changes_between_members_as_percent_of_their_mean_size": 13.3}, "RPBE against rev-vdW-DF2": {"on_each_member's_sign": {"agree": 3, "disagree": 0}, "on_each_pair's_order": {"agree": 0, "disagree": 1, "too_close_to_tell": 2}, "mean_difference": 150.0, "mean_absolute_difference_as_percent_of_the_mean_size": 74.4, "mean_absolute_difference_in_changes_between_members_as_percent_of_their_mean_size": 233.3}}}, {"quantity": "the lowest temperature at which the precursor by itself goes on depositing if its carbon can also become graphite with no barrier, in K", "methods_and_checks": ["Our own mean-field simulations of thermal ALD on one face of the film, every 25 °C from 50 to 650 °C, with rate constants from plane-wave DFT: rev-vdW-DF2's structures and vibrations, and each functional's single points. Doses are 10 Pa of the precursor for 2 s and 100 Pa of each co-reactant for 10 s. optB88-vdW is close kin to rev-vdW-DF2, and RPBE has no dispersion, which can give a molecule a false barrier to landing. The model has only the film's own surface and buries free carbon only where a quantity says so, so it can miss the decomposition that ends a real window. It assumes that by-products never return, so that an uphill cycle can run, that a dose of Si or B limits itself, and that just one layer of a compound film can react in a cycle, and mixes freely. It also assumes that H and a co-reactant's own species don't crowd the precursor's, though in DFT's layers they do. Many windows rest on that, so a note gives rev-vdW-DF2's value with shared crowding where it differs. Each cycle has its own list of steps, whose choice can change a carbon-bearing precursor's growth hundreds of times, and decide whether there is any. A full layer can jam, since a step's products need their whole size in it, which can give a false lack of growth. Growth can be very sensitive to those sizes: making one residue 7% smaller cut one cycle's a hundredfold, and giving fragments that differ only in H their own sizes, in place of one, moved some onsets by over 200 K, in several functionals alike. Growth counts as the film's where it's near its composition, the precursor doesn't go on depositing with its residues, and no one foreign solid stays favoured, with over one atom a nm² of its foreign elements on the face, through all the doses (in unlimited growth, the precursor's) of the last cycle, or of most of the last ones where they swing. One usually is after some dose, so a real film may be impure. Growth doesn't count as self-limited where a longer dose of the precursor, or of a co-reactant with Al or Zn, was found to raise the deposit steeply, to several layers. All four functionals put every checked deposition from a halide, a carbonyl or RuO4 too far uphill, by about half of its enthalpy's mean size, so a lack of growth, or etching, may be false even where they agree. This model missed our pass mark against published processes (70% of each outcome right, and temperatures within 50 K, better than guessing their median and 75% in order). So did an earlier version, whose cases guided its changes. It ran at its own doses, on flat faces, and is fitted to no case, but wasn't built blind to any. Growth counted, self-limited or not, at any temperature that the paper tried, unless one foreign solid stayed favoured. The figures are rev-vdW-DF2's. Its new cases are too few for a pass. Of 6 processes that grew the metal, it grew it in 3, but all of those are just old cases with one more dose. In 6 that grew an oxide or a nitride, it grew no metal, but nothing else either. For 7 precursors, its temperatures of decomposition were a mean 219 K from the published ones (42% of the absolute temperature; +162 K with its sign), or 120 K (23%; +40 K) if their carbon can become graphite, against 85 K for guessing their median. Many of the published ones are only upper bounds, and one is disputed. On the old cases, which are no test of the changes, it grew the metal in 19 of the 24 that did (RPBE in 4, and rev-vdW-DF2 in 2 if every adsorbate crowds every other), and wrongly in 3 of the 11 that didn't. It was off by 78 K (16%; +58 K) in 18 lowest reported temperatures of growth, against 47 K for guessing, and by 267 K (50%; +255 K) in 8 of decomposition, or 126 K (24%; +37 K) with graphite, against 86 K. Temperatures outside 50 to 650 °C count as those ends, and without graphite 9 of the 15 precursors didn't decompose below 650 °C. Most of the processes that grew the metal burn the ligands of Ru, Rh or Ir, and none confirms the model's growth from a chloride, or of a silicide or an aluminide. The model also missed our pass mark on published processes for Co, Cu, Ni, Pt, W and four nitrides, with no silicide or aluminide among them. They were listed beforehand, but the model was then changed after runs on closely related cycles, and a few weren't calculated. In rev-vdW-DF2 it grew the metal in 13 of 15 that did (7 if every adsorbate crowds every other, and 4 in RPBE), though two of those were only a Cu precursor's own decomposition. The count stayed at 13 until more of nitrogen's steps were added, which made it 14, but that came after these results had been seen, so the gain is no test. It grew the metal in just 2 of 12 more that had been set aside as poorer tests. It grew a conducting nitride in 2 of 10 that did, and only from 450 °C. Of 28 that gave an oxide, another nitride or nothing, it wrongly grew the conductor in 11 (4 with that crowding), and nothing in 14. With O₂ or O₃ as the only co-reactant, all 12 processes of Co, Cu, Ni and W really gave oxides, but it gave the metal in 7. It was off by a mean 122 K (23% of the absolute temperature; +89 K with its sign) in 11 lowest reported temperatures of growth, most of all on the nitrides, against 79 K for guessing their median. In 11 temperatures of decomposition, many only bounds and none on Cu or Ni, it was off by 264 K (51%; +264 K), or 135 K (26%; +84 K) with graphite, against 66 K. Those figures count as 650 °C the 2 that didn't grow below that, and the 7 that didn't decompose (1 with graphite)."], "members": [{"member": "Ni(CH2CHCH2)2", "note": "With shared crowding, 448 K. The precursor's carbon has no sink in the model's main runs, so any that stays shuts the face, and limits the growth by assumption. A lack of deposition by the precursor alone, or a window's upper end, is therefore no sign that it's stable. In the other limit, if its carbon can also become graphite with no barrier, which may be too easy, the precursor alone first goes on depositing at 150 °C in rev-vdW-DF2. Only bare C atoms and chains become graphite, so any other fragments can jam the face, and delay that by over 100 K.", "rev-vdW-DF2": 423.0, "r²SCAN+rVV10": 423.0, "optB88-vdW": 423.0, "RPBE": 848.0}, {"member": "Ni(CH2CHCH2)Cp", "note": "No temperature can be given in RPBE. With shared crowding, 598 K. The precursor's carbon has no sink in the model's main runs, so any that stays shuts the face, and limits the growth by assumption. A lack of deposition by the precursor alone, or a window's upper end, is therefore no sign that it's stable. In the other limit, if its carbon can also become graphite with no barrier, which may be too easy, the precursor alone first goes on depositing at 300 °C in rev-vdW-DF2. Only bare C atoms and chains become graphite, so any other fragments can jam the face, and delay that by over 100 K.", "rev-vdW-DF2": 573.0, "r²SCAN+rVV10": 523.0, "optB88-vdW": 573.0}, {"member": "Ni(CO)4", "note": "Perhaps lower in RPBE. With no Hubbard U, rev-vdW-DF2 forms NiO from its elements with a static energy of -1.50 eV, 40% less in size than r²SCAN+rVV10's -2.51, so it may miss an oxide. The precursor's carbon has no sink in the model's main runs, so any that stays shuts the face, and limits the growth by assumption. A lack of deposition by the precursor alone, or a window's upper end, is therefore no sign that it's stable. In the other limit, if its carbon can also become graphite with no barrier, which may be too easy, the precursor alone first goes on depositing at 75 °C in rev-vdW-DF2. Only bare C atoms and chains become graphite, so any other fragments can jam the face, and delay that by over 100 K.", "rev-vdW-DF2": 348.0, "r²SCAN+rVV10": 348.0, "optB88-vdW": 348.0, "RPBE": 323.0}, {"member": "Ni(EtCp)2", "note": "No temperature can be given in RPBE. The precursor's carbon has no sink in the model's main runs, so any that stays shuts the face, and limits the growth by assumption. A lack of deposition by the precursor alone, or a window's upper end, is therefore no sign that it's stable. In the other limit, if its carbon can also become graphite with no barrier, which may be too easy, the precursor alone first goes on depositing at 350 °C in rev-vdW-DF2. Only bare C atoms and chains become graphite, so any other fragments can jam the face, and delay that by over 100 K.", "rev-vdW-DF2": 623.0, "r²SCAN+rVV10": 598.0, "optB88-vdW": 623.0}, {"member": "Ni(Me-amd)2", "note": "No temperature can be given in RPBE. The precursor's carbon has no sink in the model's main runs, so any that stays shuts the face, and limits the growth by assumption. A lack of deposition by the precursor alone, or a window's upper end, is therefore no sign that it's stable. In the other limit, if its carbon can also become graphite with no barrier, which may be too easy, the precursor alone first goes on depositing at 300 °C in rev-vdW-DF2. Only bare C atoms and chains become graphite, so any other fragments can jam the face, and delay that by over 100 K.", "rev-vdW-DF2": 573.0, "r²SCAN+rVV10": 573.0, "optB88-vdW": 573.0}, {"member": "Ni(acac)2", "note": "No temperature can be given in RPBE. With no Hubbard U, rev-vdW-DF2 forms NiO from its elements with a static energy of -1.50 eV, 40% less in size than r²SCAN+rVV10's -2.51, so it may miss an oxide. The precursor's carbon has no sink in the model's main runs, so any that stays shuts the face, and limits the growth by assumption. A lack of deposition by the precursor alone, or a window's upper end, is therefore no sign that it's stable. In the other limit, if its carbon can also become graphite with no barrier, which may be too easy, the precursor alone first goes on depositing at 225 °C in rev-vdW-DF2. Only bare C atoms and chains become graphite, so any other fragments can jam the face, and delay that by over 100 K.", "rev-vdW-DF2": 498.0, "r²SCAN+rVV10": 473.0, "optB88-vdW": 473.0}, {"member": "Ni(dmap)2", "note": "No temperature can be given in RPBE. With shared crowding, 448 K. With no Hubbard U, rev-vdW-DF2 forms NiO from its elements with a static energy of -1.50 eV, 40% less in size than r²SCAN+rVV10's -2.51, so it may miss an oxide. The precursor's carbon has no sink in the model's main runs, so any that stays shuts the face, and limits the growth by assumption. A lack of deposition by the precursor alone, or a window's upper end, is therefore no sign that it's stable. In the other limit, if its carbon can also become graphite with no barrier, which may be too easy, the precursor alone first goes on depositing at 150 °C in rev-vdW-DF2. Only bare C atoms and chains become graphite, so any other fragments can jam the face, and delay that by over 100 K.", "rev-vdW-DF2": 423.0, "r²SCAN+rVV10": 448.0, "optB88-vdW": 423.0}, {"member": "Ni(iPr-dad)2", "note": "No temperature can be given in RPBE. With shared crowding, 498 K. The precursor's carbon has no sink in the model's main runs, so any that stays shuts the face, and limits the growth by assumption. A lack of deposition by the precursor alone, or a window's upper end, is therefore no sign that it's stable. In the other limit, if its carbon can also become graphite with no barrier, which may be too easy, the precursor alone first goes on depositing at 200 °C in rev-vdW-DF2. Only bare C atoms and chains become graphite, so any other fragments can jam the face, and delay that by over 100 K.", "rev-vdW-DF2": 473.0, "r²SCAN+rVV10": 498.0, "optB88-vdW": 498.0}, {"member": "Ni(tmeda)Cl2", "note": "With shared crowding, 798 K. The precursor's carbon has no sink in the model's main runs, so any that stays shuts the face, and limits the growth by assumption. A lack of deposition by the precursor alone, or a window's upper end, is therefore no sign that it's stable. In the other limit, if its carbon can also become graphite with no barrier, which may be too easy, the precursor alone first goes on depositing at 500 °C in rev-vdW-DF2. Only bare C atoms and chains become graphite, so any other fragments can jam the face, and delay that by over 100 K. Each functional takes free Ni(tmeda)Cl2 at its own lowest spin, with 0 unpaired electrons in rev-vdW-DF2, but 2 in r²SCAN+rVV10 and 2 in RPBE. On the face they all began from rev-vdW-DF2's spin, so one that favours another may bind it too weakly, by up to several tenths of an eV.", "rev-vdW-DF2": 773.0, "r²SCAN+rVV10": 898.0, "optB88-vdW": 773.0, "RPBE": 598.0}, {"member": "NiCp(NO)", "note": "With shared crowding, 598 K. With no Hubbard U, rev-vdW-DF2 forms NiO from its elements with a static energy of -1.50 eV, 40% less in size than r²SCAN+rVV10's -2.51, so it may miss an oxide. The precursor's carbon has no sink in the model's main runs, so any that stays shuts the face, and limits the growth by assumption. A lack of deposition by the precursor alone, or a window's upper end, is therefore no sign that it's stable. In the other limit, if its carbon can also become graphite with no barrier, which may be too easy, the precursor alone first goes on depositing at 300 °C in rev-vdW-DF2. Only bare C atoms and chains become graphite, so any other fragments can jam the face, and delay that by over 100 K.", "rev-vdW-DF2": 573.0, "r²SCAN+rVV10": 548.0, "optB88-vdW": 598.0, "RPBE": 573.0}, {"member": "NiCp2", "note": "No temperature can be given in RPBE. With shared crowding, 573 K. The precursor's carbon has no sink in the model's main runs, so any that stays shuts the face, and limits the growth by assumption. A lack of deposition by the precursor alone, or a window's upper end, is therefore no sign that it's stable. In the other limit, if its carbon can also become graphite with no barrier, which may be too easy, the precursor alone first goes on depositing at 275 °C in rev-vdW-DF2. Only bare C atoms and chains become graphite, so any other fragments can jam the face, and delay that by over 100 K.", "rev-vdW-DF2": 548.0, "r²SCAN+rVV10": 523.0, "optB88-vdW": 548.0}], "agreement": {"margin": 25.0, "all methods but RPBE": {"on_each_member's_sign": {"agree": 11, "disagree": 0}, "on_each_pair's_order": {"agree": 42, "disagree": 0, "too_close_to_tell": 13}}, "all methods": {"on_each_member's_sign": {"agree": 11, "disagree": 0}, "on_each_pair's_order": {"agree": 39, "disagree": 2, "too_close_to_tell": 14}}, "r²SCAN+rVV10 against rev-vdW-DF2": {"on_each_member's_sign": {"agree": 11, "disagree": 0}, "on_each_pair's_order": {"agree": 43, "disagree": 0, "too_close_to_tell": 12}, "mean_difference": 2.27, "mean_absolute_difference_as_percent_of_the_mean_size": 5.6, "mean_absolute_difference_in_changes_between_members_as_percent_of_their_mean_size": 35.6}, "optB88-vdW against rev-vdW-DF2": {"on_each_member's_sign": {"agree": 11, "disagree": 0}, "on_each_pair's_order": {"agree": 46, "disagree": 0, "too_close_to_tell": 9}, "mean_difference": 2.27, "mean_absolute_difference_as_percent_of_the_mean_size": 1.3, "mean_absolute_difference_in_changes_between_members_as_percent_of_their_mean_size": 9.6}, "RPBE against rev-vdW-DF2": {"on_each_member's_sign": {"agree": 4, "disagree": 0}, "on_each_pair's_order": {"agree": 3, "disagree": 2, "too_close_to_tell": 1}, "mean_difference": 56.2, "mean_absolute_difference_as_percent_of_the_mean_size": 29.5, "mean_absolute_difference_in_changes_between_members_as_percent_of_their_mean_size": 128.1}}}, {"quantity": "the width of the film's window of self-limited growth up to 400 °C, in K (25 for each temperature in it)", "methods_and_checks": ["Our own mean-field simulations of thermal ALD on one face of the film, every 25 °C from 50 to 650 °C, with rate constants from plane-wave DFT: rev-vdW-DF2's structures and vibrations, and each functional's single points. Doses are 10 Pa of the precursor for 2 s and 100 Pa of each co-reactant for 10 s. optB88-vdW is close kin to rev-vdW-DF2, and RPBE has no dispersion, which can give a molecule a false barrier to landing. The model has only the film's own surface and buries free carbon only where a quantity says so, so it can miss the decomposition that ends a real window. It assumes that by-products never return, so that an uphill cycle can run, that a dose of Si or B limits itself, and that just one layer of a compound film can react in a cycle, and mixes freely. It also assumes that H and a co-reactant's own species don't crowd the precursor's, though in DFT's layers they do. Many windows rest on that, so a note gives rev-vdW-DF2's value with shared crowding where it differs. Each cycle has its own list of steps, whose choice can change a carbon-bearing precursor's growth hundreds of times, and decide whether there is any. A full layer can jam, since a step's products need their whole size in it, which can give a false lack of growth. Growth can be very sensitive to those sizes: making one residue 7% smaller cut one cycle's a hundredfold, and giving fragments that differ only in H their own sizes, in place of one, moved some onsets by over 200 K, in several functionals alike. Growth counts as the film's where it's near its composition, the precursor doesn't go on depositing with its residues, and no one foreign solid stays favoured, with over one atom a nm² of its foreign elements on the face, through all the doses (in unlimited growth, the precursor's) of the last cycle, or of most of the last ones where they swing. One usually is after some dose, so a real film may be impure. Growth doesn't count as self-limited where a longer dose of the precursor, or of a co-reactant with Al or Zn, was found to raise the deposit steeply, to several layers. All four functionals put every checked deposition from a halide, a carbonyl or RuO4 too far uphill, by about half of its enthalpy's mean size, so a lack of growth, or etching, may be false even where they agree. This model missed our pass mark against published processes (70% of each outcome right, and temperatures within 50 K, better than guessing their median and 75% in order). So did an earlier version, whose cases guided its changes. It ran at its own doses, on flat faces, and is fitted to no case, but wasn't built blind to any. Growth counted, self-limited or not, at any temperature that the paper tried, unless one foreign solid stayed favoured. The figures are rev-vdW-DF2's. Its new cases are too few for a pass. Of 6 processes that grew the metal, it grew it in 3, but all of those are just old cases with one more dose. In 6 that grew an oxide or a nitride, it grew no metal, but nothing else either. For 7 precursors, its temperatures of decomposition were a mean 219 K from the published ones (42% of the absolute temperature; +162 K with its sign), or 120 K (23%; +40 K) if their carbon can become graphite, against 85 K for guessing their median. Many of the published ones are only upper bounds, and one is disputed. On the old cases, which are no test of the changes, it grew the metal in 19 of the 24 that did (RPBE in 4, and rev-vdW-DF2 in 2 if every adsorbate crowds every other), and wrongly in 3 of the 11 that didn't. It was off by 78 K (16%; +58 K) in 18 lowest reported temperatures of growth, against 47 K for guessing, and by 267 K (50%; +255 K) in 8 of decomposition, or 126 K (24%; +37 K) with graphite, against 86 K. Temperatures outside 50 to 650 °C count as those ends, and without graphite 9 of the 15 precursors didn't decompose below 650 °C. Most of the processes that grew the metal burn the ligands of Ru, Rh or Ir, and none confirms the model's growth from a chloride, or of a silicide or an aluminide. The model also missed our pass mark on published processes for Co, Cu, Ni, Pt, W and four nitrides, with no silicide or aluminide among them. They were listed beforehand, but the model was then changed after runs on closely related cycles, and a few weren't calculated. In rev-vdW-DF2 it grew the metal in 13 of 15 that did (7 if every adsorbate crowds every other, and 4 in RPBE), though two of those were only a Cu precursor's own decomposition. The count stayed at 13 until more of nitrogen's steps were added, which made it 14, but that came after these results had been seen, so the gain is no test. It grew the metal in just 2 of 12 more that had been set aside as poorer tests. It grew a conducting nitride in 2 of 10 that did, and only from 450 °C. Of 28 that gave an oxide, another nitride or nothing, it wrongly grew the conductor in 11 (4 with that crowding), and nothing in 14. With O₂ or O₃ as the only co-reactant, all 12 processes of Co, Cu, Ni and W really gave oxides, but it gave the metal in 7. It was off by a mean 122 K (23% of the absolute temperature; +89 K with its sign) in 11 lowest reported temperatures of growth, most of all on the nitrides, against 79 K for guessing their median. In 11 temperatures of decomposition, many only bounds and none on Cu or Ni, it was off by 264 K (51%; +264 K), or 135 K (26%; +84 K) with graphite, against 66 K. Those figures count as 650 °C the 2 that didn't grow below that, and the 7 that didn't decompose (1 with graphite)."], "members": [{"member": "Ni(CH2CHCH2)2", "note": "The precursor's own deposition leaves 0 K of rev-vdW-DF2's window if its carbon can also become graphite with no barrier. At 250 °C rev-vdW-DF2 favours solid C after Ni(CH2CHCH2)2, by 1.19 eV an atom. The model keeps such atoms on top, for another dose to remove, so a real film may be less pure, or that solid. With no Hubbard U, rev-vdW-DF2 forms NiO from its elements with a static energy of -1.50 eV, 40% less in size than r²SCAN+rVV10's -2.51, so it may miss an oxide. The precursor's carbon has no sink in the model's main runs, so any that stays shuts the face, and limits the growth by assumption. A lack of deposition by the precursor alone, or a window's upper end, is therefore no sign that it's stable. In the other limit, if its carbon can also become graphite with no barrier, which may be too easy, the precursor alone first goes on depositing at 150 °C in rev-vdW-DF2. Only bare C atoms and chains become graphite, so any other fragments can jam the face, and delay that by over 100 K.", "rev-vdW-DF2": 25.0, "r²SCAN+rVV10": 50.0, "optB88-vdW": 25.0, "RPBE": 0.0}, {"member": "Ni(CH2CHCH2)Cp", "note": "With shared crowding, 0 K. The precursor's own deposition leaves 50 K of rev-vdW-DF2's window if its carbon can also become graphite with no barrier. At 325 °C rev-vdW-DF2 favours solid C after Ni(CH2CHCH2)Cp, by 0.93 eV an atom; and NiO after H2O2, by 0.12 eV an atom. The model keeps such atoms on top, for another dose to remove, so a real film may be less pure, or that solid. With no Hubbard U, rev-vdW-DF2 forms NiO from its elements with a static energy of -1.50 eV, 40% less in size than r²SCAN+rVV10's -2.51, so it may miss an oxide. The precursor's carbon has no sink in the model's main runs, so any that stays shuts the face, and limits the growth by assumption. A lack of deposition by the precursor alone, or a window's upper end, is therefore no sign that it's stable. In the other limit, if its carbon can also become graphite with no barrier, which may be too easy, the precursor alone first goes on depositing at 300 °C in rev-vdW-DF2. Only bare C atoms and chains become graphite, so any other fragments can jam the face, and delay that by over 100 K.", "rev-vdW-DF2": 175.0, "r²SCAN+rVV10": 150.0, "optB88-vdW": 150.0, "RPBE": 0.0}, {"member": "Ni(CO)4", "note": "With no Hubbard U, rev-vdW-DF2 forms NiO from its elements with a static energy of -1.50 eV, 40% less in size than r²SCAN+rVV10's -2.51, so it may miss an oxide. The precursor's carbon has no sink in the model's main runs, so any that stays shuts the face, and limits the growth by assumption. A lack of deposition by the precursor alone, or a window's upper end, is therefore no sign that it's stable. In the other limit, if its carbon can also become graphite with no barrier, which may be too easy, the precursor alone first goes on depositing at 75 °C in rev-vdW-DF2. Only bare C atoms and chains become graphite, so any other fragments can jam the face, and delay that by over 100 K.", "rev-vdW-DF2": 0.0, "r²SCAN+rVV10": 0.0, "optB88-vdW": 0.0, "RPBE": 0.0}, {"member": "Ni(EtCp)2", "note": "With shared crowding, 0 K. The precursor's own deposition leaves 125 K of rev-vdW-DF2's window if its carbon can also become graphite with no barrier. At 325 °C rev-vdW-DF2 favours solid C after Ni(EtCp)2, by 0.88 eV an atom; and NiO after H2O2, by 0.12 eV an atom. The model keeps such atoms on top, for another dose to remove, so a real film may be less pure, or that solid. With no Hubbard U, rev-vdW-DF2 forms NiO from its elements with a static energy of -1.50 eV, 40% less in size than r²SCAN+rVV10's -2.51, so it may miss an oxide. The precursor's carbon has no sink in the model's main runs, so any that stays shuts the face, and limits the growth by assumption. A lack of deposition by the precursor alone, or a window's upper end, is therefore no sign that it's stable. In the other limit, if its carbon can also become graphite with no barrier, which may be too easy, the precursor alone first goes on depositing at 350 °C in rev-vdW-DF2. Only bare C atoms and chains become graphite, so any other fragments can jam the face, and delay that by over 100 K.", "rev-vdW-DF2": 200.0, "r²SCAN+rVV10": 150.0, "optB88-vdW": 200.0, "RPBE": 0.0}, {"member": "Ni(Me-amd)2", "note": "With shared crowding, 0 K. The precursor's own deposition leaves 25 K of rev-vdW-DF2's window if its carbon can also become graphite with no barrier. At 350 °C rev-vdW-DF2 favours solid C after Ni(Me-amd)2, by 0.98 eV an atom; and NiO after H2O2, by 0.11 eV an atom. The model keeps such atoms on top, for another dose to remove, so a real film may be less pure, or that solid. With no Hubbard U, rev-vdW-DF2 forms NiO from its elements with a static energy of -1.50 eV, 40% less in size than r²SCAN+rVV10's -2.51, so it may miss an oxide. The precursor's carbon has no sink in the model's main runs, so any that stays shuts the face, and limits the growth by assumption. A lack of deposition by the precursor alone, or a window's upper end, is therefore no sign that it's stable. In the other limit, if its carbon can also become graphite with no barrier, which may be too easy, the precursor alone first goes on depositing at 300 °C in rev-vdW-DF2. Only bare C atoms and chains become graphite, so any other fragments can jam the face, and delay that by over 100 K.", "rev-vdW-DF2": 125.0, "r²SCAN+rVV10": 125.0, "optB88-vdW": 150.0, "RPBE": 0.0}, {"member": "Ni(acac)2", "note": "With shared crowding, 0 K. The precursor's own deposition leaves 25 K of rev-vdW-DF2's window if its carbon can also become graphite with no barrier. At 300 °C rev-vdW-DF2 favours solid C after Ni(acac)2, by 0.96 eV an atom; and NiO after H2O2, by 0.03 eV an atom. The model keeps such atoms on top, for another dose to remove, so a real film may be less pure, or that solid. With no Hubbard U, rev-vdW-DF2 forms NiO from its elements with a static energy of -1.50 eV, 40% less in size than r²SCAN+rVV10's -2.51, so it may miss an oxide. The precursor's carbon has no sink in the model's main runs, so any that stays shuts the face, and limits the growth by assumption. A lack of deposition by the precursor alone, or a window's upper end, is therefore no sign that it's stable. In the other limit, if its carbon can also become graphite with no barrier, which may be too easy, the precursor alone first goes on depositing at 225 °C in rev-vdW-DF2. Only bare C atoms and chains become graphite, so any other fragments can jam the face, and delay that by over 100 K.", "rev-vdW-DF2": 225.0, "r²SCAN+rVV10": 150.0, "optB88-vdW": 225.0, "RPBE": 0.0}, {"member": "Ni(dmap)2", "note": "With no Hubbard U, rev-vdW-DF2 forms NiO from its elements with a static energy of -1.50 eV, 40% less in size than r²SCAN+rVV10's -2.51, so it may miss an oxide. The precursor's carbon has no sink in the model's main runs, so any that stays shuts the face, and limits the growth by assumption. A lack of deposition by the precursor alone, or a window's upper end, is therefore no sign that it's stable. In the other limit, if its carbon can also become graphite with no barrier, which may be too easy, the precursor alone first goes on depositing at 150 °C in rev-vdW-DF2. Only bare C atoms and chains become graphite, so any other fragments can jam the face, and delay that by over 100 K.", "rev-vdW-DF2": 0.0, "r²SCAN+rVV10": 150.0, "optB88-vdW": 0.0, "RPBE": 0.0}, {"member": "Ni(iPr-dad)2", "note": "With shared crowding, 0 K. The precursor's own deposition leaves 0 K of rev-vdW-DF2's window if its carbon can also become graphite with no barrier. At 375 °C rev-vdW-DF2 favours solid C after Ni(iPr-dad)2, by 0.89 eV an atom; and NiO after H2O2, by 0.09 eV an atom. The model keeps such atoms on top, for another dose to remove, so a real film may be less pure, or that solid. With no Hubbard U, rev-vdW-DF2 forms NiO from its elements with a static energy of -1.50 eV, 40% less in size than r²SCAN+rVV10's -2.51, so it may miss an oxide. The precursor's carbon has no sink in the model's main runs, so any that stays shuts the face, and limits the growth by assumption. A lack of deposition by the precursor alone, or a window's upper end, is therefore no sign that it's stable. In the other limit, if its carbon can also become graphite with no barrier, which may be too easy, the precursor alone first goes on depositing at 200 °C in rev-vdW-DF2. Only bare C atoms and chains become graphite, so any other fragments can jam the face, and delay that by over 100 K. At 225 °C in rev-vdW-DF2; 225 °C in optB88-vdW the cycles don't settle, but swing, and their mean is given. Such swings need the model's uniform layer, and may not be real.", "rev-vdW-DF2": 100.0, "r²SCAN+rVV10": 125.0, "optB88-vdW": 150.0, "RPBE": 0.0}, {"member": "Ni(tmeda)Cl2", "note": "With no Hubbard U, rev-vdW-DF2 forms NiO from its elements with a static energy of -1.50 eV, 40% less in size than r²SCAN+rVV10's -2.51, so it may miss an oxide. The precursor's carbon has no sink in the model's main runs, so any that stays shuts the face, and limits the growth by assumption. A lack of deposition by the precursor alone, or a window's upper end, is therefore no sign that it's stable. In the other limit, if its carbon can also become graphite with no barrier, which may be too easy, the precursor alone first goes on depositing at 500 °C in rev-vdW-DF2. Only bare C atoms and chains become graphite, so any other fragments can jam the face, and delay that by over 100 K. Each functional takes free Ni(tmeda)Cl2 at its own lowest spin, with 0 unpaired electrons in rev-vdW-DF2, but 2 in r²SCAN+rVV10 and 2 in RPBE. On the face they all began from rev-vdW-DF2's spin, so one that favours another may bind it too weakly, by up to several tenths of an eV.", "rev-vdW-DF2": 0.0, "r²SCAN+rVV10": 0.0, "optB88-vdW": 0.0, "RPBE": 0.0}, {"member": "NiCp(NO)", "note": "With shared crowding, 50 K. The precursor's own deposition leaves 50 K of rev-vdW-DF2's window if its carbon can also become graphite with no barrier. At 325 °C rev-vdW-DF2 favours solid C after NiCp(NO), by 1.05 eV an atom; and NiO after H2O2, by 0.10 eV an atom. The model keeps such atoms on top, for another dose to remove, so a real film may be less pure, or that solid. With no Hubbard U, rev-vdW-DF2 forms NiO from its elements with a static energy of -1.50 eV, 40% less in size than r²SCAN+rVV10's -2.51, so it may miss an oxide. The precursor's carbon has no sink in the model's main runs, so any that stays shuts the face, and limits the growth by assumption. A lack of deposition by the precursor alone, or a window's upper end, is therefore no sign that it's stable. In the other limit, if its carbon can also become graphite with no barrier, which may be too easy, the precursor alone first goes on depositing at 300 °C in rev-vdW-DF2. Only bare C atoms and chains become graphite, so any other fragments can jam the face, and delay that by over 100 K.", "rev-vdW-DF2": 175.0, "r²SCAN+rVV10": 50.0, "optB88-vdW": 150.0, "RPBE": 125.0}, {"member": "NiCp2", "note": "With shared crowding, 25 K. The precursor's own deposition leaves 0 K of rev-vdW-DF2's window if its carbon can also become graphite with no barrier. At 350 °C rev-vdW-DF2 favours solid C after NiCp2, by 1.00 eV an atom; and NiO after H2O2, by 0.11 eV an atom. The model keeps such atoms on top, for another dose to remove, so a real film may be less pure, or that solid. With no Hubbard U, rev-vdW-DF2 forms NiO from its elements with a static energy of -1.50 eV, 40% less in size than r²SCAN+rVV10's -2.51, so it may miss an oxide. The precursor's carbon has no sink in the model's main runs, so any that stays shuts the face, and limits the growth by assumption. A lack of deposition by the precursor alone, or a window's upper end, is therefore no sign that it's stable. In the other limit, if its carbon can also become graphite with no barrier, which may be too easy, the precursor alone first goes on depositing at 275 °C in rev-vdW-DF2. Only bare C atoms and chains become graphite, so any other fragments can jam the face, and delay that by over 100 K.", "rev-vdW-DF2": 150.0, "r²SCAN+rVV10": 150.0, "optB88-vdW": 150.0, "RPBE": 0.0}], "agreement": {"margin": 25.0, "all methods but RPBE": {"on_each_member's_sign": {"agree": 7, "disagree": 0, "too_close_to_tell": 4}, "on_each_pair's_order": {"agree": 21, "disagree": 3, "too_close_to_tell": 31}}, "all methods": {"on_each_member's_sign": {"agree": 1, "disagree": 0, "too_close_to_tell": 10}, "on_each_pair's_order": {"agree": 2, "disagree": 7, "too_close_to_tell": 46}}, "r²SCAN+rVV10 against rev-vdW-DF2": {"on_each_member's_sign": {"agree": 7, "disagree": 0, "too_close_to_tell": 4}, "on_each_pair's_order": {"agree": 21, "disagree": 3, "too_close_to_tell": 31}, "mean_difference": -6.82, "mean_absolute_difference_as_percent_of_the_mean_size": 40.4, "mean_absolute_difference_in_changes_between_members_as_percent_of_their_mean_size": 73.2}, "optB88-vdW against rev-vdW-DF2": {"on_each_member's_sign": {"agree": 7, "disagree": 0, "too_close_to_tell": 4}, "on_each_pair's_order": {"agree": 36, "disagree": 0, "too_close_to_tell": 19}, "mean_difference": 2.27, "mean_absolute_difference_as_percent_of_the_mean_size": 10.6, "mean_absolute_difference_in_changes_between_members_as_percent_of_their_mean_size": 20.5}, "RPBE against rev-vdW-DF2": {"on_each_member's_sign": {"agree": 1, "disagree": 0, "too_close_to_tell": 10}, "on_each_pair's_order": {"agree": 6, "disagree": 1, "too_close_to_tell": 48}, "mean_difference": -95.5, "mean_absolute_difference_as_percent_of_the_mean_size": 89.4, "mean_absolute_difference_in_changes_between_members_as_percent_of_their_mean_size": 99.1}}}]}